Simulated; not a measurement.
{"series": "Adsorption of the hydrides of C, N, O and F on Si(100)-(2×1), with one NH₂ and one H on each dimer, and every NH₂ on the same side of the row, beyond DFT", "what_changes": "the element", "about": "These values are gathered from the members' own records, and the series may have further members that aren't given here. A pair of members is compared in the methods that have both. The methods disagree on it if two put it in opposite orders, each by more than any stated margin, and it's otherwise too close to tell if one is within that margin. Signs are counted likewise. A percentage is null where the mean size is within the margin. Agreement between methods doesn't show that they're right.", "quantities": [{"quantity": "adsorption energy, in eV", "methods_and_checks": ["Plane-wave PAW DFT, with one adsorbate in a periodic slab's cell. A learned potential proposed the poses, r²SCAN+rVV10 relaxed the best, and the other functionals took its lowest structure, which they relaxed again on metals and left as it was elsewhere, so another form may be lower in them. Each value is for the lowest structure found in which the adsorbate stays whole, counted from the clean slab and the free adsorbate, and is negative for binding. A member that reacted in every start, or in effect in its lowest structure, is missing. Reactions weren't searched for and no barrier was calculated, so a member with no remark on a lower product may be only metastable too. Members can also differ in their cell, as each one's coverage shows, and unlike surfaces in their slab's thickness and in how fully they're ended. The methods beyond DFT are single points on r²SCAN+rVV10's structures. The RPA takes the whole slab and PBEsol's orbitals, and rSE adds renormalised single excitations. A CCSD(T)-corrected value is RPA+rSE's on the slab, or failing that r²SCAN+rVV10's, plus CCSD(T)'s difference from it on a capped cluster."], "members": [{"member": "NH3", "note": "0.8 per nm²; hydrogen-bonded; in r²SCAN+rVV10 its class is unchecked against measurements; in CCSD(T) its class is unchecked against measurements", "CCSD(T)-corrected": -0.38, "RPA+rSE": -0.4, "RPA": -0.31, "r²SCAN+rVV10": -0.41, "rev-vdW-DF2": -0.4, "RPBE-D3": -0.39, "HSE06-D3": -0.43, "ωB97M-V": -0.38}, {"member": "H2O", "note": "0.8 per nm²; hydrogen-bonded; in r²SCAN+rVV10 its class is unchecked against measurements; in CCSD(T) its class is unchecked against measurements", "CCSD(T)-corrected": -0.49, "RPA+rSE": -0.55, "RPA": -0.4, "r²SCAN+rVV10": -0.55, "rev-vdW-DF2": -0.5, "RPBE-D3": -0.46, "HSE06-D3": -0.52, "ωB97M-V": -0.53}, {"member": "HF", "note": "0.8 per nm²; hydrogen-bonded; in r²SCAN+rVV10 its class is unchecked against measurements; in CCSD(T) its class is unchecked against measurements", "CCSD(T)-corrected": -0.66, "RPA+rSE": -0.74, "RPA": -0.6, "r²SCAN+rVV10": -0.79, "rev-vdW-DF2": -0.76, "RPBE-D3": -0.7, "HSE06-D3": -0.74, "ωB97M-V": -0.69}], "agreement": {"margin": 0.05, "all methods": {"on_each_member's_sign": {"agree": 3, "disagree": 0}, "on_each_pair's_order": {"agree": 3, "disagree": 0}}, "RPA+rSE against CCSD(T)-corrected": {"on_each_member's_sign": {"agree": 3, "disagree": 0}, "on_each_pair's_order": {"agree": 3, "disagree": 0}, "mean_difference": -0.0533, "mean_absolute_difference_as_percent_of_the_mean_size": 10.5, "mean_absolute_difference_in_changes_between_members_as_percent_of_their_mean_size": 21.4}, "RPA against CCSD(T)-corrected": {"on_each_member's_sign": {"agree": 3, "disagree": 0}, "on_each_pair's_order": {"agree": 3, "disagree": 0}, "mean_difference": 0.0733, "mean_absolute_difference_as_percent_of_the_mean_size": 14.4, "mean_absolute_difference_in_changes_between_members_as_percent_of_their_mean_size": 10.7}, "r²SCAN+rVV10 against CCSD(T)-corrected": {"on_each_member's_sign": {"agree": 3, "disagree": 0}, "on_each_pair's_order": {"agree": 3, "disagree": 0}, "mean_difference": -0.0733, "mean_absolute_difference_as_percent_of_the_mean_size": 14.4, "mean_absolute_difference_in_changes_between_members_as_percent_of_their_mean_size": 35.7}, "rev-vdW-DF2 against CCSD(T)-corrected": {"on_each_member's_sign": {"agree": 3, "disagree": 0}, "on_each_pair's_order": {"agree": 3, "disagree": 0}, "mean_difference": -0.0433, "mean_absolute_difference_as_percent_of_the_mean_size": 8.5, "mean_absolute_difference_in_changes_between_members_as_percent_of_their_mean_size": 32.1}, "RPBE-D3 against CCSD(T)-corrected": {"on_each_member's_sign": {"agree": 3, "disagree": 0}, "on_each_pair's_order": {"agree": 3, "disagree": 0}, "mean_difference": -0.00667, "mean_absolute_difference_as_percent_of_the_mean_size": 5.2, "mean_absolute_difference_in_changes_between_members_as_percent_of_their_mean_size": 25.0}, "HSE06-D3 against CCSD(T)-corrected": {"on_each_member's_sign": {"agree": 3, "disagree": 0}, "on_each_pair's_order": {"agree": 3, "disagree": 0}, "mean_difference": -0.0533, "mean_absolute_difference_as_percent_of_the_mean_size": 10.5, "mean_absolute_difference_in_changes_between_members_as_percent_of_their_mean_size": 17.9}, "ωB97M-V against CCSD(T)-corrected": {"on_each_member's_sign": {"agree": 3, "disagree": 0}, "on_each_pair's_order": {"agree": 3, "disagree": 0}, "mean_difference": -0.0233, "mean_absolute_difference_as_percent_of_the_mean_size": 4.6, "mean_absolute_difference_in_changes_between_members_as_percent_of_their_mean_size": 14.3}}}]}